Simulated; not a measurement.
{"property": "cleavage with guests", "host": "MoSi2", "host_structure": "C11b", "plane": "(0 0 1)", "guest": "Ge on Si sites", "coverage": "2.44 per nm², which is 1 in 4 of the plane's own cells", "series": ["The cleavage of C11b MoSi2 on (0 0 1), with guests on Si sites, 1 in 4 cells", "The cleavage of C11b MoSi2 on (0 0 1), with Ge on Si sites"], "definition": "The guests lie in an ordered sheet at the cut. The work of separation is the energy to part the crystal at a cut, per unit area, and so is the sum of the two new faces' energies. The rigid one moves the two sides apart with no atom relaxed, and the traction is its slope with the opening. The relaxed work's change for each guest is the guest's energy on the new face less that in the crystal, which is the segregation energy in Rice and Wang's theory of embrittlement. A negative one weakens the crystal. The number of guests is fixed, as in a fast fracture, and every cell is neutral. The relaxed work takes them from their lowest form in the crystal to their lowest on a face, and the rigid one parts the crystal as it has relaxed around them. The rigid values are those of one cut. The cut one layer further along, or one that leaves the guests on the other half, can be weaker. Other defects of the same atoms in the crystal, such as an interstitial guest beside a vacancy, weren't searched, and may be lower. The z axis is the plane's normal, so a slab's upper face is (0 0 1).", "method": "r²SCAN in VASP 6.6.1 (a patched build), on 36 sites that are 11.7 Å thick, in a cell of 6.40 × 6.40 Å, with about 12.5 Å of vacuum once they're apart. The learned potential PET-MAD ranked the plane's cuts, of which r²SCAN's lowest was taken, and searched the clean faces for a reconstruction in this cell. It then relaxed the guest from the faces' outermost Si sites, and from each sort of Si site in the crystal, in 22 relaxations. r²SCAN relaxed the lowest forms, and every value and structure here is DFT's. In the crystal the plane's lattice and the cell's lean were held, and its height relaxed on the coarser mesh, so the traction at no opening isn't quite zero. The guest was given no moment of its own in its relaxations. In the guest's relaxations, the host's own atoms were given moments only on a face whose clean form has some. Proposed forms in which a layer peels off were left out, since in a metastable crystal they begin another phase. So were clean faces on which the search's heat or hard shakes had put an atom on another element's site, or sunk one metal below another, which takes diffusion. The slab's middle, with 12 of its atoms, was held as in the crystal. The rest was relaxed on 16 k-points, and the energy is on 49 k-points, with Methfessel–Paxton smearing of 0.2 eV and, where its faces differ, a dipole correction. A relaxation had that only if the slab has a gap and its two vacuum levels differ by over 1 eV. The closed cell has the same points in the plane, and its cut was opened by lengthening its third vector, with fewer points along that as it opens, which can move the curve's tail by up to 3% of the work. All values are from plane waves to 600 eV and the PAW datasets Mo_sv_GW, Si and Ge_d_GW. Stresses were corrected for the basis's Pulay stress. Moments, parallel on each face, were tried on any d elements among the atoms that lose bonds. A magnetic state is given if it's over 4 meV lower, so where moments are just setting in, a traction can be too high by a few per cent of the peak. PBEsol, RPBE and r²SCAN+rVV10 repeated the key energies, and the traction at r²SCAN's peak, as single points on its structures, strained to their own lattices, but for r²SCAN+rVV10, which is on r²SCAN's. The other functionals had the starting moments of r²SCAN's magnetic states, and tried no others. Bader's charges are from critic2. Neighbours are listed out to 3.14 Å, or to 1.22 times the nearest one's distance if that is more, and gaps are those on the k-mesh. There is no spin–orbit coupling, zero-point motion or temperature.", "known_errors": "Values of this sort haven't been checked against measurements. In a few tests, a finer k-mesh, a thicker slab or single points in a second code, our DFT code, moved a guest's change in the relaxed work by about 0.01 eV, or under 1% of its cell's work. A harder search of 9 random cases moved none by over 0.01 eV. Those forms are included, but a face, or a guest on a site, may have a lower one too. The changes in the rigid work and the traction depend far more on the guest's form, and on how it lies to the cut: with N in AlN, two equally low forms give the first as 0.0 and −1.0 eV. ", "change_in_the_relaxed_work_eV_per_guest": {"r2SCAN": -0.88, "PBEsol": -0.83, "RPBE": -0.95, "r2SCAN+rVV10": -0.84}, "agreement_on_that_change": "The methods agree on the sign. They span 0.12 eV, or 14% of their mean size.", "change_in_the_relaxed_work_percent": {"r2SCAN": -6.9, "PBEsol": -6.2, "RPBE": -8.4, "r2SCAN+rVV10": -6.0}, "change_in_the_rigid_work_eV_per_guest": {"r2SCAN": -0.77, "PBEsol": -0.73, "RPBE": -0.8, "r2SCAN+rVV10": -0.74}, "change_in_the_peak_traction_percent": {"r2SCAN": -5.0, "PBEsol": -4.7, "RPBE": -5.9, "r2SCAN+rVV10": -4.7}, "agreement_on_the_traction's_change": "The methods agree on the sign. They span 1.2 percentage points, or 24% of their mean size.", "relaxed_work_of_separation_J_per_m2": {"with_guests": {"r2SCAN": 4.58, "PBEsol": 4.95, "RPBE": 3.98, "r2SCAN+rVV10": 5.15}, "clean": {"r2SCAN": 4.93, "PBEsol": 5.27, "RPBE": 4.35, "r2SCAN+rVV10": 5.48}}, "peak_traction_GPa": {"with_guests": {"r2SCAN": 33.6, "PBEsol": 34.1, "RPBE": 30.3, "r2SCAN+rVV10": 34.6}, "clean": {"r2SCAN": 35.4, "PBEsol": 35.8, "RPBE": 32.2, "r2SCAN+rVV10": 36.3}}, "cut": {"bonds_broken_in_the_cell": "8 Mo–Si of 2.62 Å, 16 Si–Si of 2.63 Å", "outermost_atoms": "4 Si on both faces", "gap_between_its_atomic_planes_ang": 1.33}, "perfect_crystal_r2SCAN": {"space_group": "I4/mmm (139)", "conventional_cell_to_which_the_indices_refer": {"a_ang": 3.202, "c_ang": 7.817}, "atoms": [{"element": "Si", "neighbours_ang": "1 Si at 2.575, 4 Mo at 2.605, 1 Mo at 2.621, 4 Si at 2.628", "bader_charge_e": -0.05}, {"element": "Mo", "neighbours_ang": "8 Si at 2.605, 2 Si at 2.621", "bader_charge_e": 0.09}]}, "guest_in_the_crystal_r2SCAN": {"distance_from_the_cut's_middle_ang": 0.66, "neighbours_ang": "1 Si at 2.613, 5 Mo at 2.631, 4 Si at 2.651", "bader_charge_e": -0.17, "expansion_along_the_normal_ang": 0.02, "starts_on_the_coarser_mesh": [{"start": "one of the search's", "ended": "as the one given"}], "structure": {"cell_ang": [[6.404, 0.0, 0.0], [0.0, 6.404, 0.0], [-1.601, -1.601, 11.751]], "atoms_ang": ["Si 0.017 0.017 0.682", "Mo 1.601 -1.601 1.959", "Si -0.002 -0.002 3.254", "Si 1.601 -1.601 4.587", "Mo 3.202 -3.202 5.873", "Si 1.599 -1.599 7.162", "Si 3.202 -3.202 8.480", "Mo 4.813 -4.813 9.781", "Si 0.017 3.185 0.682", "Mo 1.601 1.601 1.967", "Si -0.002 3.205 3.255", "Si 1.601 1.601 4.588", "Mo 3.202 0.000 5.873", "Si 1.599 1.599 7.162", "Si 3.202 0.000 8.499", "Mo 4.813 -1.592 9.781", "Si 3.202 0.000 11.075", "Si 3.185 0.017 0.682", "Mo 4.803 -1.601 1.982", "Si 3.205 -0.002 3.255", "Si 4.803 -1.601 4.588", "Mo 6.405 -3.202 5.873", "Si 4.805 -1.599 7.162", "Si 6.404 -3.202 8.499", "Mo 7.996 -4.812 9.781", "Si 6.404 -3.202 11.075", "Si 3.185 3.185 0.682", "Mo 4.803 1.601 1.959", "Si 3.205 3.205 3.254", "Si 4.803 1.601 4.587", "Mo 6.404 0.000 5.872", "Si 4.805 1.599 7.162", "Si 6.404 0.000 8.492", "Mo 7.996 -1.592 9.781", "Si 6.404 0.000 11.071", "Ge 3.202 -3.202 11.094"]}}, "guest_on_a_face_r2SCAN": {"face": "upper", "height_over_the_host's_outermost_atom_ang": 0.28, "neighbours_ang": "4 Mo at 2.745, 1 Si at 2.758, 4 Si at 3.227", "bader_charge_e": -0.06, "work_function_eV": 4.6, "starts_on_the_coarser_mesh": [{"start": "one of the search's", "ended": "as the one given"}], "structure": {"cell_ang": [[6.404, 0.0, 0.0], [0.0, 6.404, 0.0], [0.0, 0.0, 22.9]], "atoms_ang": ["Si 0.001 0.000 6.371", "Mo 1.602 -1.601 7.569", "Si 0.001 0.000 8.855", "Si 1.602 -1.601 10.159", "Mo 3.203 -3.202 11.446", "Si 1.602 -1.601 12.734", "Si 3.203 -3.202 14.097", "Mo 4.812 -4.811 15.317", "Si 0.001 3.202 6.361", "Mo 1.602 1.600 7.569", "Si 0.001 3.202 8.849", "Si 1.602 1.601 10.159", "Mo 3.203 0.000 11.446", "Si 1.602 1.601 12.734", "Si 3.203 0.000 14.023", "Mo 4.812 -1.594 15.317", "Si 3.203 0.000 16.455", "Si 3.203 0.000 6.361", "Mo 4.804 -1.601 7.569", "Si 3.203 0.000 8.849", "Si 4.804 -1.601 10.159", "Mo 6.405 -3.202 11.446", "Si 4.804 -1.601 12.734", "Si 6.405 -3.202 14.023", "Mo 7.999 -4.811 15.317", "Si 6.405 -3.202 16.455", "Si 3.203 3.202 6.368", "Mo 4.804 1.600 7.569", "Si 3.203 3.202 8.855", "Si 4.804 1.601 10.159", "Mo 6.405 0.000 11.446", "Si 4.804 1.601 12.734", "Si 6.405 0.000 14.062", "Mo 7.999 -1.594 15.317", "Si 6.405 0.000 16.577", "Ge 3.203 -3.202 16.854"]}}, "clean_slab_r2SCAN": {"work_function_eV": 4.6, "largest_move_from_the_crystal's_sites_ang": 0.11}, "rigid_opening_with_guests_r2SCAN": {"columns": ["opening_ang", "energy_J_per_m2", "traction_GPa"], "rows": ["0 | 0.0 | -0.12", "0.25 | 0.378 | 25.9", "0.45 | 0.978 | 32.7", "0.58 | 1.41 | 33.6", "0.65 | 1.644 | 33.4", "0.9 | 2.443 | 30.1", "1.4 | 3.641 | 17.2", "2.2 | 4.404 | 4.73", "apart | 4.737 | –"]}, "rigid_opening_clean_r2SCAN": {"columns": ["opening_ang", "energy_J_per_m2", "traction_GPa"], "rows": ["0 | 0.0 | 0.0", "0.25 | 0.401 | 27.4", "0.45 | 1.034 | 34.5", "0.58 | 1.489 | 35.4", "0.65 | 1.736 | 35.1", "0.9 | 2.577 | 31.8", "1.4 | 3.857 | 18.7", "2.2 | 4.687 | 5.09", "apart | 5.039 | –"]}, "run_times": ["r²SCAN relaxation of the crystal, in VASP (3 atoms): 440 s on 16 vCPUs (AMD EPYC).", "a search of cuts and their faces on the learned potential PET-MAD (9 atoms): 59 s on 16 vCPUs (Intel Xeon).", "r²SCAN relaxation of a slab, in VASP (9 atoms): 159 s on 16 vCPUs (Intel Xeon).", "r²SCAN trial of moments, in VASP (9 atoms): 284 s on 16 vCPUs (AMD EPYC).", "r²SCAN relaxation of a slab, from a shake, in VASP (9 atoms): 330 s on 16 vCPUs (AMD EPYC).", "a search of faces in a wider cell on the learned potential PET-MAD (36 atoms): 459 s on 16 vCPUs (AMD EPYC).", "r²SCAN relaxation of a slab, in VASP, 2 runs (36 atoms): 299 to 1,067 s each on 32 vCPUs (AMD EPYC, Intel Xeon).", "r²SCAN trial of moments, in VASP (36 atoms): 1,728 s on 32 vCPUs (AMD EPYC).", "r²SCAN relaxation of a slab, from a shake, in VASP (36 atoms): 1,895 s on 32 vCPUs (AMD EPYC).", "a search of a guest's sites on the learned potential PET-MAD (36 atoms): 94 s on 16 vCPUs (Intel Xeon).", "r²SCAN single point of the closed cell, in VASP, 3 runs (36 atoms): 225 to 814 s each on 32 vCPUs (AMD EPYC, Intel Xeon).", "r²SCAN single point of a slab, in VASP, 4 runs (36 atoms): 482 to 2,821 s each on 32 vCPUs (AMD EPYC, Intel Xeon).", "r²SCAN single point of a partly opened cut, in VASP, 14 runs (36 atoms): 491 to 991 s each on 32 vCPUs (AMD EPYC, Intel Xeon).", "PBEsol relaxation of the crystal, in VASP (3 atoms): 74 s on 16 vCPUs (AMD EPYC).", "PBEsol single point of the closed cell, in VASP, 2 runs (36 atoms): 301 to 348 s each on 32 vCPUs (AMD EPYC, Intel Xeon).", "PBEsol single point of a slab, in VASP, 4 runs (36 atoms): 273 to 462 s each on 32 vCPUs (AMD EPYC).", "PBEsol single point of a partly opened cut, in VASP, 2 runs (36 atoms): 374 to 476 s each on 32 vCPUs (AMD EPYC).", "RPBE relaxation of the crystal, in VASP (3 atoms): 117 s on 16 vCPUs (AMD EPYC).", "RPBE single point of the closed cell, in VASP, 2 runs (36 atoms): 337 to 573 s each on 32 vCPUs (AMD EPYC).", "RPBE single point of a slab, in VASP, 4 runs (36 atoms): 283 to 747 s each on 32 vCPUs (AMD EPYC).", "RPBE single point of a partly opened cut, in VASP, 2 runs (36 atoms): 376 to 659 s each on 32 vCPUs (AMD EPYC, Intel Xeon).", "r²SCAN+rVV10 single point of the closed cell, in VASP, 2 runs (36 atoms): 371 to 553 s each on 32 vCPUs (AMD EPYC).", "r²SCAN+rVV10 single point of a slab, in VASP, 4 runs (36 atoms): 496 to 1,127 s each on 32 vCPUs (AMD EPYC).", "r²SCAN+rVV10 single point of a partly opened cut, in VASP, 2 runs (36 atoms): 874 to 942 s each on 32 vCPUs (AMD EPYC).", "r²SCAN relaxation of the crystal with its guest, in VASP (36 atoms): 682 s on 32 vCPUs (AMD EPYC)."]}